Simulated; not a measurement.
{"formula": "RaBrCl", "space_group": "Pnma", "property": "effective masses", "method": {"name": "r²SCAN+rVV10 without spin–orbit coupling or phonons, as the bare bands' conductivity masses, averaged over each edge's carriers at 300 K", "program": "The DFT code and BoltzTraP2 26.3.1", "known_error": "In our tests against HSE06 with spin–orbit coupling, r²SCAN's mean masses were 8% off for the electrons of 12 semiconductors and 13% off for the holes of nine, which were mostly too light."}, "notes": ["A carrier's mass is the harmonic mean over directions.", "The distance to the next band is the least at one k-point, among the states within 0.1 eV of the edge.", "Spin–orbit coupling on its heavy atoms can change the masses markedly.", "The remaining notes are on the crystal's structure and ground state.", "Rough estimates, from structures that learned potentials relaxed, put some other structures of this formula higher, and DFT didn't calculate them.", "Nearly all the compounds of Ra from which the hull is built are copies of like elements' compounds, so a missing competing phase is likelier than usual.", "The gap of a halide in r²SCAN+rVV10 is typically 25 to 35% too narrow, by our tests.", "With spin–orbit coupling a gap in r²SCAN+rVV10 is usually too narrow, so it needn't be nearer the real one than the gap without."], "structure": {"cell": {"a": 8.302, "b": 4.933, "c": 9.706}, "sites": [["Ra", "4c", 0.2375, 0.25, 0.1211], ["Br", "4c", 0.4696, 0.25, 0.8259], ["Cl", "4c", 0.3563, 0.25, 0.4327]], "relaxed_in": "r²SCAN+rVV10", "starting_structure": "a guess, made by putting other elements into another crystal's structure, with its cell estimated from like compounds, by learned potentials and a fit to DFT's volumes"}, "values": {"electron_mass_mₑ": 0.58, "electron_masses_by_direction_mₑ": {"along b": 0.55, "along a": 0.6, "along c": 0.61}, "electron_density_of_states_mass_mₑ": 0.6, "effective_density_of_conduction_states_at_300_K_per_cm3": 1.2e+19, "conduction_bottom_at": "Γ", "distance_to_the_next_conduction_band_eV": 0.08, "hole_mass_mₑ": 1.9, "hole_masses_by_direction_mₑ": {"along c": 1.3, "along b": 2.1, "along a": 3.4}, "hole_density_of_states_mass_mₑ": 2.0, "effective_density_of_valence_states_at_300_K_per_cm3": 7.3e+19, "valence_top_at": "Γ", "distance_to_the_next_valence_band_eV": 0.0}, "ground_state": {"method": "r²SCAN+rVV10", "program": "dft", "energy_above_hull_meV_per_atom": 0, "magnetic_order": "none"}, "run_times": {"this_property": ["r²SCAN+rVV10 single point with band energies, 6 runs (12 atoms, 24 k-points): from 19 s (bands at 36 k-points) to 80 s (bands at 320 k-points) on 16 vCPUs, summing to 4.7 min.", "BoltzTraP2, band interpolation and Boltzmann transport (12 atoms, 10 bands, 486 irreducible k-points): 9 s on 4 vCPUs (Intel Xeon).", "Together these used 76 vCPU-minutes."]}}